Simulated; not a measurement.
{"formula": "Fr2TlInF6", "space_group": "Fm-3m", "property": "effective masses", "method": {"name": "r²SCAN without spin–orbit coupling or phonons, as the bare bands' conductivity masses, averaged over each edge's carriers at 300 K", "program": "The DFT code and BoltzTraP2 26.3.1", "known_error": "In our tests against HSE06 with spin–orbit coupling, r²SCAN's mean masses were 8% off for the electrons of 12 semiconductors and 13% off for the holes of nine, which were mostly too light."}, "notes": ["The distance to the next band is the least at one k-point, among the states within 0.1 eV of the edge.", "Spin–orbit coupling on its heavy atoms can change the masses markedly.", "The remaining notes are on the crystal's structure and ground state.", "Nearly all the compounds of Fr from which the hull is built are copies of like elements' compounds, so a missing competing phase is likelier than usual.", "Without spin–orbit coupling, the gap in r²SCAN of a halide of Tl or Pb is typically about 10% too narrow.", "With spin–orbit coupling a gap in r²SCAN is usually too narrow, so it needn't be nearer the real one than the gap without."], "values": {"electron_mass_mₑ": 0.91, "electron_density_of_states_mass_mₑ": 2.9, "effective_density_of_conduction_states_at_300_K_per_cm3": 1.2e+20, "conduction_bottom_at": "L", "distance_to_the_next_conduction_band_eV": 1.28, "hole_mass_mₑ": 1.3, "hole_density_of_states_mass_mₑ": 3.4, "effective_density_of_valence_states_at_300_K_per_cm3": 1.6e+20, "valence_top_at": "X", "distance_to_the_next_valence_band_eV": 1.86}, "structure": {"cell": {"a": 9.521}, "sites": [["Fr", "8c", 0.25, 0.25, 0.25], ["Tl", "4a", 0, 0, 0], ["In", "4b", 0.5, 0.5, 0.5], ["F", "24e", 0.2811, 0, 0]], "relaxed_in": "r²SCAN", "starting_structure": "a guess, made by putting other elements into another crystal's structure, with its cell estimated from like compounds, by learned potentials and a fit to DFT's volumes"}, "ground_state": {"method": "r²SCAN", "program": "dft", "energy_above_hull_meV_per_atom": 0, "magnetic_order": "none"}, "run_times": {"this_property": ["r²SCAN single point with band energies, 2 runs (10 atoms, 4×4×4 k-mesh): 11 s (bands at 16 k-points) and 28 s (bands at 96 k-points) on 4 vCPUs (Intel Xeon).", "r²SCAN single point with band energies, 3 runs (10 atoms, 4×4×4 k-mesh): from 13 s to 27 s (both of those: bands at 320 k-points) on 16 vCPUs, summing to 65 s.", "BoltzTraP2, band interpolation and Boltzmann transport (10 atoms, 2 bands, 317 irreducible k-points): 6 s on 4 vCPUs (AMD EPYC).", "Together these used 20 vCPU-minutes."]}}